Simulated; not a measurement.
{"material": "Pmn2₁ Te₂SO₇(010) on F-43m BAs(110)", "family": "junctions of semiconductors and insulators", "design": {"substrate": "BAs", "film": "Te2SO7", "fit": 1}, "method": "One abrupt interface between two stoichiometric slabs in vacuum, at 0 K, with the film strained to the substrate. Indices are on the axes of each space group's standard setting. Each crystal was relaxed beforehand in r²SCAN+rVV10 in VASP. The learned potential PET-MAD ranked its faces and endings, and with D3 chose the arrangement, and but for magnetic metals and some other magnets set the film's thinning and inner displacements and each slab's far face, which DFT holds as they are. r²SCAN+rVV10 in our DFT code (PAW, 480 eV, dipole correction) relaxed up to 6 Å on each side of the interface, and the same atoms of each slab alone, for up to three pairs of endings. The values are those of the pair with the highest work of separation less the cost of its two cuts, which is the potential's less what the bare slabs gain in DFT. Band edges are those of the unstrained bulk crystals in HSE06, plus any spin–orbit shift from r²SCAN in VASP, lined up by the atoms' potentials in each slab's middle, and followed to the interface along any field there.", "check_against_measurements": {"summary": "The valence offsets were compared with published measurements on 103 pairs, whatever face was measured, and the conduction offsets on 40, many of them derived from measured gaps. They were 0.91 and 0.93 eV off (root mean square). Half of the valence offsets were within 0.38 eV, but 19 missed by over 1 eV, and the worst by 3.9 eV. Sorted afterwards, those with a face that is said to be made neutral by a partly filled plane, or with a warning of a field, did no better than predicting no change, and those with a gap of over 6 eV were about 1.2 eV off. The work and the dipole are unchecked. About a fifth of the library was added after this comparison: most of its magnets, ordered alloys and semimetals, every crystal of over 24 atoms, and those with Pr, Nd or a noble gas.", "properties": {"valence offset": {"bar": "missed, with a mean error in a change of 0.92 eV, against a bar of 0.35 and 1.76 for predicting no change", "least_change_taken_as_resolved": "0.95 eV"}, "conduction offset": {"bar": "missed, with a mean error in a change of 0.70 eV, against a bar of 0.35 and 1.42 for predicting no change", "least_change_taken_as_resolved": "0.95 eV"}}}, "known_limit": "Our DFT code often warns that a k-mesh, which is shifted off Γ, lacks the crystal's symmetry. For 107 bulk crystals with that warning, the HSE06 gaps were within 0.1 eV of VASP's. Its effect on the slabs is untested.", "warnings": ["Nothing tests how far the two crystals would react in time, or whether this interface could be grown. Other faces, endings or oxygen contents can give very different values."], "caution": "Some of these results are doubtful; see the notes after them.", "substrate": {"formula": "BAs", "space_group": "F-43m", "lattice_lengths_A": [4.78, 4.78, 4.78], "face": "(110)", "cells_in_the_ending": 1, "outer_planes_before_relaxing": "BAs, BAs at 1.7 Å", "on_the_relaxed_bare_face": "each element's outermost atom lies at a depth of 0.0 Å for As and 0.5 Å for B", "hse06_gap_eV": 1.75, "r2scan_rvv10_gap_without_spin_orbit_coupling_eV": 1.34, "spin_orbit_coupling_included": true, "bare_ionisation_energy_eV": 5.45, "bare_electron_affinity_eV": 3.69}, "film": {"formula": "Te2SO7", "space_group": "Pmn2_1", "lattice_lengths_A": [8.824, 6.931, 4.598], "face": "(010)", "cells_in_the_ending": 1, "outer_planes_before_relaxing": "O, SO₂ at 1.5 Å, O at 2.4 Å", "on_the_relaxed_bare_face": "each element's outermost atom lies at a depth of 0.0 Å for O, 1.2 Å for S and 3.1 Å for Te", "note": "The lattice lengths are the unstrained crystal's, and the bare levels the strained film's.", "hse06_gap_eV": 4.83, "r2scan_rvv10_gap_without_spin_orbit_coupling_eV": 4.11, "spin_orbit_coupling_included": true, "bare_ionisation_energy_eV": 9.09, "bare_electron_affinity_eV": 4.27}, "fit": "2 cells of Te₂SO₇(010) on 5 of BAs(110), with [001] along [001], in 80.8 Å² and 260 atoms; the film is strained by +4.0% and −4.2% in the plane and +0.8% along its normal", "values": {"valence_offset_eV": -1.94, "conduction_offset_eV": 1.13, "work_of_separation_J_per_m2": 0.31, "shortest_distance_across_A": 1.44, "interface_dipole_eV": 1.71, "alignment": "straddling (type I), with the lower conduction edge in BAs and the higher valence edge in BAs"}, "standard_errors": {}, "definitions": {"valence_offset_eV": "The film's valence edge less the substrate's.", "conduction_offset_eV": "The film's conduction edge less the substrate's.", "work_of_separation_J_per_m2": "The energy to part the interface into two relaxed slabs, with the film still strained.", "shortest_distance_across_A": "The shortest distance between an atom of the substrate and one of the film.", "interface_dipole_eV": "How far joining raises the film's levels against the substrate's, from where a common vacuum level puts them."}, "search": ["the learned potential PET-MAD, with D3's dispersion, relaxed 32 placings, and has a work of separation of 0.52 J/m² for this one", "BAs ends, before relaxing and in one cell of its face, in BAs, BAs at 1.7 Å", "Te₂SO₇ ends, before relaxing and in one cell of its face, in O, SO₂ at 1.5 Å, O at 2.4 Å"], "other_endings": [], "bonding": "shortest distance across 1.44 Å (O–B, the film's atom first); contacts within 1.17 times their covalent radii and 0.7 Å of both atoms' shortest: O–B 2.5 per nm² at 1.44–1.48 Å", "structure": {"cell_A": [[0.0, 4.78, 0.0], [-16.901, 0.0, 0.0], [0.0, 0.0, 60.48]], "symbols": "B As B As B As B As B As B As B As B As B As B As B As B As B As B As B As B As B As B As B As B As B As B As B As B As B As B As B As B As B As B As B As B As B As B As B As B As B As B As B As B As B As B As B As B As B As B As B As B As B As B As B As B As B As B As B As B As B As B As B As B As B As B As B As B As B As B As B As B As B As B As O S O O O Te Te O O O O O O Te Te O O O O S S O O O O Te Te O O O O O O Te Te O O O O S S O O O O Te Te O O O O O O Te Te O O O S O O S O O O Te Te O O O O O O Te Te O O O O S S O O O O Te Te O O O O O O Te Te O O O O S S O O O O Te Te O O O O O O Te Te O O O S O", "substrate_atoms": 140, "positions_from_the_learned_potential_A": [[-11.83, 2.12, 7.47], [-13.52, 1.12, 6.95], [-13.52, 4.78, 8.77], [-11.83, 3.61, 8.79], [-11.83, 2.38, 10.49], [-13.52, 1.19, 10.47], [-13.52, 0.0, 12.17], [-11.83, 3.59, 12.17], [-11.83, 2.39, 13.86], [-13.52, 1.2, 13.86], [-13.52, 0.0, 15.55], [-11.83, 3.59, 15.55], [-11.83, 2.39, 17.24], [-13.52, 1.2, 17.24], [-13.52, 4.78, 18.93], [-11.83, 3.59, 18.93], [-11.83, 2.39, 20.62], [-13.52, 1.2, 20.62], [-13.52, 0.0, 22.31], [-11.83, 3.59, 22.31], [-11.83, 2.39, 24.0], [-13.52, 1.2, 24.0], [-13.52, 4.77, 25.67], [-11.83, 3.58, 25.68], [-11.83, 2.38, 27.38], [-13.52, 1.21, 27.35], [-13.51, 4.49, 28.67], [-11.84, 3.49, 29.2], [-8.45, 2.12, 7.47], [-10.14, 1.12, 6.95], [-10.14, 4.78, 8.77], [-8.45, 3.61, 8.79], [-8.45, 2.38, 10.49], [-10.14, 1.19, 10.47], [-10.14, 0.0, 12.17], [-8.45, 3.59, 12.17], [-8.45, 2.39, 13.86], [-10.14, 1.2, 13.86], [-10.14, 0.0, 15.55], [-8.45, 3.59, 15.55], [-8.45, 2.39, 17.24], [-10.14, 1.2, 17.24], [-10.14, 4.78, 18.93], [-8.45, 3.59, 18.93], [-8.45, 2.39, 20.62], [-10.14, 1.2, 20.62], [-10.14, 0.0, 22.31], [-8.45, 3.59, 22.31], [-8.45, 2.39, 24.0], [-10.14, 1.2, 24.0], [-10.14, 4.77, 25.67], [-8.45, 3.57, 25.67], [-8.44, 2.38, 27.36], [-10.14, 1.21, 27.36], [-10.16, 4.49, 28.67], [-8.49, 3.49, 29.07], [-5.07, 2.12, 7.47], [-6.76, 1.12, 6.95], [-6.76, 4.78, 8.77], [-5.07, 3.61, 8.79], [-5.07, 2.38, 10.49], [-6.76, 1.19, 10.47], [-6.76, 0.0, 12.17], [-5.07, 3.59, 12.17], [-5.07, 2.39, 13.86], [-6.76, 1.2, 13.86], [-6.76, 0.0, 15.55], [-5.07, 3.59, 15.55], [-5.07, 2.39, 17.24], [-6.76, 1.2, 17.24], [-6.76, 4.78, 18.93], [-5.07, 3.59, 18.93], [-5.07, 2.39, 20.62], [-6.76, 1.2, 20.62], [-6.76, 0.0, 22.31], [-5.07, 3.59, 22.31], [-5.07, 2.39, 24.0], [-6.76, 1.2, 24.0], [-6.76, 4.78, 25.69], [-5.07, 3.58, 25.7], [-5.09, 2.41, 27.42], [-6.77, 1.19, 27.38], [-6.83, 4.75, 29.05], [-5.09, 3.56, 29.16], [-1.69, 2.12, 7.47], [-3.38, 1.12, 6.95], [-3.38, 4.78, 8.77], [-1.69, 3.61, 8.79], [-1.69, 2.38, 10.49], [-3.38, 1.19, 10.47], [-3.38, 0.0, 12.17], [-1.69, 3.59, 12.17], [-1.69, 2.39, 13.86], [-3.38, 1.2, 13.86], [-3.38, 0.0, 15.55], [-1.69, 3.59, 15.55], [-1.69, 2.39, 17.24], [-3.38, 1.2, 17.24], [-3.38, 4.78, 18.93], [-1.69, 3.59, 18.93], [-1.69, 2.39, 20.62], [-3.38, 1.2, 20.62], [-3.38, 0.0, 22.31], [-1.69, 3.59, 22.31], [-1.69, 2.39, 24.0], [-3.38, 1.2, 24.0], [-3.38, 0.01, 25.7], [-1.69, 3.58, 25.7], [-1.67, 2.41, 27.42], [-3.38, 1.24, 27.4], [-3.38, 4.51, 28.75], [-1.68, 3.56, 29.16], [-15.21, 2.12, 7.47], [-0.0, 1.12, 6.95], [-0.0, 4.78, 8.77], [-15.21, 3.61, 8.79], [-15.21, 2.38, 10.49], [-16.9, 1.19, 10.47], [0.0, 0.0, 12.17], [-15.21, 3.59, 12.17], [-15.21, 2.39, 13.86], [0.0, 1.2, 13.86], [0.0, 0.0, 15.55], [-15.21, 3.59, 15.55], [-15.21, 2.39, 17.24], [0.0, 1.2, 17.24], [0.0, 4.78, 18.93], [-15.21, 3.59, 18.93], [-15.21, 2.39, 20.62], [0.0, 1.2, 20.62], [0.0, 0.0, 22.31], [-15.21, 3.59, 22.31], [-15.21, 2.39, 24.0], [0.0, 1.2, 24.0], [-0.0, 4.78, 25.69], [-15.22, 3.57, 25.68], [-15.22, 2.37, 27.35], [-16.9, 1.19, 27.38], [-16.84, 4.75, 29.05], [-15.18, 3.49, 29.07], [-3.36, 3.79, 53.53], [-3.36, 3.16, 52.27], [-4.58, 2.3, 52.08], [-2.14, 2.29, 52.07], [-3.36, 4.15, 51.11], [-5.08, 0.99, 50.36], [-1.64, 1.01, 50.34], [-5.87, 2.58, 49.67], [-0.89, 2.62, 49.66], [-3.37, 1.61, 49.73], [-7.58, 4.0, 48.32], [-5.13, 0.21, 48.51], [-1.58, 0.24, 48.48], [-5.83, 3.37, 47.82], [-0.89, 3.39, 47.8], [-3.36, 3.59, 46.69], [-7.57, 1.73, 46.75], [-6.37, 4.57, 45.9], [-0.36, 4.61, 45.91], [-7.58, 0.66, 45.74], [-3.35, 3.05, 45.33], [-4.58, 2.23, 45.16], [-2.14, 2.18, 45.17], [-3.34, 4.11, 44.32], [-7.59, 1.21, 44.38], [-5.11, 1.01, 43.31], [-1.6, 0.98, 43.26], [-5.77, 2.71, 42.7], [-1.08, 2.7, 42.64], [-3.37, 1.54, 42.75], [-7.6, 3.93, 41.34], [-5.3, 0.31, 41.45], [-1.55, 0.31, 41.39], [-5.82, 3.37, 40.83], [-0.89, 3.4, 40.78], [-3.36, 3.59, 39.71], [-7.57, 1.73, 39.77], [-6.37, 4.57, 38.92], [-0.36, 4.61, 38.93], [-7.58, 0.66, 38.76], [-3.35, 3.05, 38.35], [-4.58, 2.23, 38.18], [-2.14, 2.18, 38.19], [-3.34, 4.11, 37.34], [-7.59, 1.2, 37.38], [-5.11, 0.99, 36.44], [-1.64, 0.86, 36.41], [-5.79, 2.63, 35.73], [-0.83, 2.4, 35.6], [-3.35, 1.6, 35.86], [-7.48, 3.96, 34.31], [-5.07, 0.23, 34.53], [-1.87, 4.76, 34.59], [-5.68, 3.35, 33.88], [-1.07, 3.23, 33.84], [-7.27, 1.89, 32.42], [-6.05, 4.59, 32.07], [-0.75, 4.65, 32.11], [-7.23, 0.62, 31.69], [-6.99, 0.94, 30.22], [-11.81, 3.79, 53.53], [-11.81, 3.16, 52.27], [-13.03, 2.3, 52.08], [-10.59, 2.29, 52.07], [-11.81, 4.15, 51.11], [-13.53, 0.99, 50.36], [-10.09, 1.01, 50.34], [-14.32, 2.58, 49.67], [-9.34, 2.62, 49.66], [-11.82, 1.61, 49.73], [-16.03, 4.0, 48.32], [-13.58, 0.21, 48.51], [-10.03, 0.24, 48.48], [-14.29, 3.37, 47.82], [-9.34, 3.39, 47.8], [-11.81, 3.59, 46.69], [-16.02, 1.73, 46.75], [-14.82, 4.57, 45.9], [-8.81, 4.61, 45.91], [-16.03, 0.66, 45.74], [-11.8, 3.05, 45.33], [-13.03, 2.23, 45.16], [-10.59, 2.18, 45.17], [-11.79, 4.11, 44.32], [-16.04, 1.21, 44.38], [-13.57, 1.01, 43.31], [-10.05, 0.98, 43.26], [-14.22, 2.71, 42.7], [-9.53, 2.7, 42.64], [-11.82, 1.54, 42.75], [-16.05, 3.93, 41.34], [-13.75, 0.31, 41.45], [-10.0, 0.31, 41.39], [-14.28, 3.37, 40.83], [-9.34, 3.4, 40.78], [-11.81, 3.59, 39.71], [-16.02, 1.73, 39.77], [-14.82, 4.57, 38.92], [-8.81, 4.61, 38.93], [-16.03, 0.66, 38.76], [-11.8, 3.05, 38.35], [-13.03, 2.23, 38.18], [-10.59, 2.18, 38.19], [-11.79, 4.11, 37.34], [-16.01, 1.2, 37.38], [-13.6, 1.08, 36.37], [-10.07, 1.0, 36.34], [-14.23, 2.75, 35.66], [-9.39, 2.64, 35.6], [-11.82, 1.56, 35.73], [-16.23, 3.97, 34.31], [-13.81, 0.35, 34.39], [-9.97, 0.23, 34.38], [-14.45, 3.47, 33.82], [-9.22, 3.4, 33.78], [-16.34, 1.91, 32.4], [-15.19, 4.65, 31.85], [-8.51, 4.69, 31.84], [-16.44, 0.62, 31.69], [-16.68, 0.93, 30.22]], "relaxed_positions_A": [[-11.83, 2.12, 7.47], [-13.52, 1.12, 6.95], [-13.52, 4.78, 8.77], [-11.83, 3.61, 8.79], [-11.83, 2.38, 10.49], [-13.52, 1.19, 10.47], [-13.52, 0.0, 12.17], [-11.83, 3.59, 12.17], [-11.83, 2.39, 13.86], [-13.52, 1.2, 13.86], [-13.52, 0.0, 15.55], [-11.83, 3.59, 15.55], [-11.83, 2.39, 17.24], [-13.52, 1.2, 17.24], [-13.52, 4.78, 18.93], [-11.83, 3.59, 18.93], [-11.83, 2.39, 20.62], [-13.52, 1.2, 20.62], [-13.52, 0.0, 22.31], [-11.83, 3.59, 22.31], [-11.83, 2.39, 24.0], [-13.52, 1.2, 24.0], [-13.52, 4.77, 25.67], [-11.83, 3.58, 25.69], [-11.84, 2.39, 27.38], [-13.53, 1.22, 27.36], [-13.5, 4.49, 28.67], [-11.84, 3.5, 29.23], [-8.45, 2.12, 7.47], [-10.14, 1.12, 6.95], [-10.14, 4.78, 8.77], [-8.45, 3.61, 8.79], [-8.45, 2.38, 10.49], [-10.14, 1.19, 10.47], [-10.14, 0.0, 12.17], [-8.45, 3.59, 12.17], [-8.45, 2.39, 13.86], [-10.14, 1.2, 13.86], [-10.14, 0.0, 15.55], [-8.45, 3.59, 15.55], [-8.45, 2.39, 17.24], [-10.14, 1.2, 17.24], [-10.14, 4.78, 18.93], [-8.45, 3.59, 18.93], [-8.45, 2.39, 20.62], [-10.14, 1.2, 20.62], [-10.14, 0.0, 22.31], [-8.45, 3.59, 22.31], [-8.45, 2.39, 24.0], [-10.14, 1.2, 24.0], [-10.14, 4.77, 25.67], [-8.45, 3.58, 25.68], [-8.45, 2.39, 27.38], [-10.15, 1.22, 27.36], [-10.17, 4.49, 28.67], [-8.49, 3.51, 29.11], [-5.07, 2.12, 7.47], [-6.76, 1.12, 6.95], [-6.76, 4.78, 8.77], [-5.07, 3.61, 8.79], [-5.07, 2.38, 10.49], [-6.76, 1.19, 10.47], [-6.76, 0.0, 12.17], [-5.07, 3.59, 12.17], [-5.07, 2.39, 13.86], [-6.76, 1.2, 13.86], [-6.76, 0.0, 15.55], [-5.07, 3.59, 15.55], [-5.07, 2.39, 17.24], [-6.76, 1.2, 17.24], [-6.76, 4.78, 18.93], [-5.07, 3.59, 18.93], [-5.07, 2.39, 20.62], [-6.76, 1.2, 20.62], [-6.76, 0.0, 22.31], [-5.07, 3.59, 22.31], [-5.07, 2.39, 24.0], [-6.76, 1.2, 24.0], [-6.76, 4.78, 25.69], [-5.07, 3.59, 25.7], [-5.09, 2.41, 27.43], [-6.77, 1.19, 27.37], [-6.83, 4.77, 29.07], [-5.09, 3.55, 29.19], [-1.69, 2.12, 7.47], [-3.38, 1.12, 6.95], [-3.38, 4.78, 8.77], [-1.69, 3.61, 8.79], [-1.69, 2.38, 10.49], [-3.38, 1.19, 10.47], [-3.38, 0.0, 12.17], [-1.69, 3.59, 12.17], [-1.69, 2.39, 13.86], [-3.38, 1.2, 13.86], [-3.38, 0.0, 15.55], [-1.69, 3.59, 15.55], [-1.69, 2.39, 17.24], [-3.38, 1.2, 17.24], [-3.38, 4.78, 18.93], [-1.69, 3.59, 18.93], [-1.69, 2.39, 20.62], [-3.38, 1.2, 20.62], [-3.38, 0.0, 22.31], [-1.69, 3.59, 22.31], [-1.69, 2.39, 24.0], [-3.38, 1.2, 24.0], [-3.38, 0.0, 25.7], [-1.69, 3.58, 25.7], [-1.68, 2.41, 27.44], [-3.39, 1.24, 27.39], [-3.39, 4.51, 28.73], [-1.68, 3.56, 29.22], [-15.21, 2.12, 7.47], [-0.0, 1.12, 6.95], [-0.0, 4.78, 8.77], [-15.21, 3.61, 8.79], [-15.21, 2.38, 10.49], [-16.9, 1.19, 10.47], [0.0, 0.0, 12.17], [-15.21, 3.59, 12.17], [-15.21, 2.39, 13.86], [0.0, 1.2, 13.86], [0.0, 0.0, 15.55], [-15.21, 3.59, 15.55], [-15.21, 2.39, 17.24], [0.0, 1.2, 17.24], [0.0, 4.78, 18.93], [-15.21, 3.59, 18.93], [-15.21, 2.39, 20.62], [0.0, 1.2, 20.62], [0.0, 0.0, 22.31], [-15.21, 3.59, 22.31], [-15.21, 2.39, 24.0], [0.0, 1.2, 24.0], [-0.01, 4.77, 25.68], [-15.22, 3.58, 25.68], [-15.22, 2.38, 27.38], [-16.91, 1.18, 27.35], [-16.86, 4.78, 29.09], [-15.19, 3.53, 29.1], [-3.15, 3.9, 53.54], [-3.15, 3.27, 52.27], [-4.38, 2.4, 52.09], [-1.93, 2.4, 52.08], [-3.15, 4.26, 51.12], [-4.87, 1.09, 50.37], [-1.44, 1.12, 50.35], [-5.66, 2.69, 49.68], [-0.68, 2.73, 49.66], [-3.16, 1.71, 49.74], [-7.38, 4.11, 48.33], [-4.93, 0.31, 48.52], [-1.37, 0.35, 48.49], [-5.63, 3.47, 47.83], [-0.68, 3.5, 47.81], [-3.16, 3.7, 46.7], [-7.36, 1.83, 46.76], [-6.17, 4.68, 45.91], [-0.15, 4.71, 45.92], [-7.37, 0.76, 45.75], [-3.14, 3.15, 45.34], [-4.38, 2.33, 45.17], [-1.93, 2.29, 45.18], [-3.13, 4.22, 44.33], [-7.39, 1.31, 44.39], [-4.91, 1.12, 43.32], [-1.39, 1.09, 43.26], [-5.56, 2.81, 42.71], [-0.87, 2.81, 42.65], [-3.17, 1.65, 42.76], [-7.39, 4.04, 41.35], [-5.1, 0.42, 41.46], [-1.34, 0.42, 41.4], [-5.62, 3.48, 40.84], [-0.68, 3.51, 40.78], [-3.16, 3.7, 39.72], [-7.36, 1.83, 39.78], [-6.17, 4.68, 38.92], [-0.15, 4.71, 38.93], [-7.37, 0.76, 38.77], [-3.14, 3.15, 38.36], [-4.38, 2.33, 38.19], [-1.93, 2.29, 38.2], [-3.13, 4.22, 37.35], [-7.39, 1.3, 37.4], [-4.77, 1.08, 36.46], [-1.38, 0.5, 35.88], [-5.4, 2.78, 35.76], [-0.79, 1.85, 34.64], [-3.05, 1.58, 35.84], [-7.32, 3.93, 34.36], [-5.05, 0.4, 34.52], [-2.35, 4.18, 34.64], [-5.46, 3.45, 33.96], [-1.85, 2.82, 33.32], [-7.15, 1.99, 32.34], [-5.93, 4.68, 32.02], [-1.1, 5.54, 32.1], [-7.12, 0.7, 31.67], [-6.96, 0.99, 30.16], [-11.6, 3.9, 53.54], [-11.6, 3.27, 52.27], [-12.83, 2.4, 52.09], [-10.38, 2.4, 52.08], [-11.6, 4.26, 51.12], [-13.32, 1.09, 50.37], [-9.89, 1.12, 50.35], [-14.11, 2.69, 49.68], [-9.13, 2.73, 49.66], [-11.61, 1.71, 49.74], [-15.83, 4.11, 48.33], [-13.38, 0.31, 48.52], [-9.82, 0.35, 48.49], [-14.08, 3.47, 47.83], [-9.13, 3.5, 47.81], [-11.61, 3.7, 46.7], [-15.81, 1.83, 46.76], [-14.62, 4.68, 45.91], [-8.6, 4.71, 45.92], [-15.82, 0.76, 45.75], [-11.59, 3.15, 45.34], [-12.83, 2.33, 45.17], [-10.38, 2.29, 45.18], [-11.58, 4.22, 44.33], [-15.84, 1.31, 44.39], [-13.36, 1.12, 43.32], [-9.84, 1.09, 43.26], [-14.01, 2.81, 42.71], [-9.32, 2.81, 42.65], [-11.62, 1.65, 42.76], [-15.84, 4.04, 41.35], [-13.55, 0.42, 41.46], [-9.79, 0.42, 41.4], [-14.07, 3.48, 40.84], [-9.13, 3.51, 40.78], [-11.61, 3.7, 39.72], [-15.81, 1.83, 39.78], [-14.62, 4.68, 38.92], [-8.6, 4.71, 38.93], [-15.82, 0.76, 38.77], [-11.59, 3.15, 38.36], [-12.83, 2.33, 38.19], [-10.38, 2.29, 38.2], [-11.58, 4.22, 37.35], [-15.82, 1.33, 37.4], [-13.53, 1.22, 36.32], [-9.98, 1.08, 36.31], [-14.06, 2.96, 35.77], [-9.32, 2.75, 35.61], [-11.7, 1.59, 35.68], [-16.41, 4.3, 35.06], [-13.93, 0.54, 34.46], [-9.74, 0.34, 34.38], [-14.95, 3.73, 34.14], [-9.06, 3.47, 33.82], [-16.22, 2.42, 31.9], [-15.61, 4.88, 32.02], [-8.38, 4.74, 31.86], [-16.63, 1.06, 31.64], [-16.72, 1.04, 30.07]], "largest_force_eV_per_A": 0.749}, "notes_on_the_results": {"warnings": ["The joined cell has next to no gap in r²SCAN, so the offsets depend on how the states there are filled.", "The joined cell has rearranged, moving an atom of O in Te₂SO₇ by 1.5 Å, and another search could end elsewhere.", "Relaxation hadn't settled in the joined cell (0.75 eV/Å)."]}, "run_times": ["structure search with the learned potential PET-MAD and D3 (260 atoms): 1,463 s on 16 vCPUs (AMD EPYC).", "r²SCAN+rVV10 potentials and edges of a bulk crystal in our DFT code, 2 runs (2 to 20 atoms): 4 to 8 s each on 16 vCPUs (AMD EPYC).", "HSE06 band edges of a bulk crystal in our DFT code, 2 runs (2 to 20 atoms): 8 to 12 s each on 16 vCPUs (Intel Xeon).", "r²SCAN+rVV10 relaxation of a slab in our DFT code, 5 runs (120 to 260 atoms): 154 to 3,787 s each on 16 vCPUs (AMD EPYC).", "r²SCAN+rVV10 single point of a slab in our DFT code, 3 runs (120 to 260 atoms): 105 to 709 s each on 16 vCPUs (AMD EPYC)."]}